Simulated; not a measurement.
{"formula": "Fr3KTe2", "space_group": "P-4m2", "property": "band gap", "method": {"name": "HSE06, without phonons or spin–orbit coupling, but for the values that name the coupling", "program": "dft", "known_error": "In our tests on 150 semiconductors to which it gave 1 to 4 eV, HSE06 missed the measured gap by 0.3 eV on average, and was up to about 1 eV too narrow in ionic ones."}, "notes": ["The change that spin–orbit coupling makes to the gap is from HSE06 made self-consistent with it.", "The remaining notes are on the crystal's structure and ground state.", "Nearly all the compounds of Fr from which the hull is built are copies of like elements' compounds, so a missing competing phase is likelier than usual."], "structure": {"cell": {"a": 6.248, "c": 8.819}, "sites": [["Fr", "1a", 0, 0, 0], ["Fr", "1b", 0.5, 0.5, 0], ["Fr", "1c", 0.5, 0.5, 0.5], ["K", "1d", 0, 0, 0.5], ["Te", "2g", 0, 0.5, 0.2626]], "relaxed_in": "r²SCAN+rVV10", "starting_structure": "a guess, made by putting other elements into another crystal's structure, with its cell estimated from like compounds, by learned potentials and a fit to DFT's volumes"}, "values": {"band_gap_eV": 2.09, "gap_type": "indirect", "valence_top_at": "M", "conduction_bottom_at": "Γ", "least_direct_gap_eV": 2.23, "least_direct_gap_at": "Γ", "band_gap_with_spin_orbit_eV": 2.05, "least_direct_gap_with_spin_orbit_eV": 2.11}, "ground_state": {"method": "r²SCAN+rVV10", "program": "dft", "energy_above_hull_meV_per_atom": 70, "band_gap_eV": 1.59, "band_gap_with_spin_orbit_eV": 1.57, "magnetic_order": "none"}, "run_times": {"this_property": ["HSE06 single point (6 atoms, 32 k-points): 18 s on 16 vCPUs (Intel Xeon).", "HSE06 single point with band energies (6 atoms, 18 k-points, bands at 1 k-point): 9 s on 16 vCPUs (Intel Xeon).", "HSE06+SOC single point with band energies (6 atoms, 18 k-points, bands at 1 k-point): 7.4 min on 32 vCPUs (Intel Xeon).", "Together these used 4.0 vCPU-hours."]}}